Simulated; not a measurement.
{"formula": "SrAg3Si", "space_group": "P4/nmm", "property": "plasma frequency and Fermi velocity", "method": {"name": "r²SCAN", "program": "The DFT code and BoltzTraP2 26.3.1", "known_error": "In our tests on 28 metals, its plasma frequencies missed the measured ones by 13% in the median and were mostly too high, most of all in the magnets Fe and FeSn, at 1.7 and 2.6 times the measured."}, "notes": ["BoltzTraP2 interpolated the bands from 1568 irreducible k-points. The sums over the Fermi surface are at 300 K, without spin–orbit coupling. The plasma frequency is Drude's, unscreened. All electrons are taken to have one mean free path λ, which isn't calculated. Correlations that make electrons heavier are left out."], "values": {"plasma_frequency_eV": 4.7, "rms_fermi_velocity_1e5_m_per_s": 6.19, "resistivity_times_mean_free_path_1e-16_ohm_m2": 15.1, "lowest_plasma_frequency_eV": 4.06, "highest_plasma_frequency_eV": 5.77, "resistivity_times_mean_free_path_along_best_axis_1e-16_ohm_m2": 10.7, "resistivity_times_mean_free_path_along_worst_axis_1e-16_ohm_m2": 19.0}, "structure": {"origin_choice": 2, "cell": {"a": 6.236, "c": 5.583}, "sites": [["Sr", "2a", 0.75, 0.25, 0], ["Ag", "2c", 0.25, 0.25, 0.1846], ["Ag", "4e", 0, 0, 0.5], ["Si", "2c", 0.25, 0.25, 0.7346]], "relaxed_in": "r²SCAN", "starting_structure": "a guess, made by putting other elements into a structure that a learned potential had relaxed, and scaling its cell"}, "ground_state": {"method": "r²SCAN", "program": "dft", "energy_above_hull_meV_per_atom": 53, "magnetic_order": "none"}, "notes_on_the_results": {"notes": ["The plasma frequency is 4.06 eV in the ab plane and 5.77 along c, with a root mean square of 4.70. On their own k-mesh, these sums have 0.48 states per eV and atom at the Fermi level.", "The resistivity times λ is 19.0 × 10⁻¹⁶ Ω m² in the ab plane and 10.7 along c, with a harmonic mean of 15.1."]}, "run_times": {"this_property": ["r²SCAN single point with band energies (10 atoms, 200 k-points, bands at 48 k-points): 19 s on 4 vCPUs (AMD EPYC).", "r²SCAN single point with band energies, 9 runs (10 atoms, 200 k-points): from 11 s (bands at 105 k-points) to 21 s (bands at 784 k-points) on 16 vCPUs (AMD EPYC), summing to 2.5 min.", "BoltzTraP2, band interpolation and Boltzmann transport, 5 runs (10 atoms, 4 bands): from 4 s (48 irreducible k-points) to 21 s (1,568 irreducible k-points) on 4 vCPUs (AMD EPYC), summing to 43 s.", "Together these used 44 vCPU-minutes."]}}